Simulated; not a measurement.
{"formula": "BaAg4S3", "space_group": "Cmcm", "property": "effective masses", "method": {"name": "r²SCAN without spin–orbit coupling or phonons, as the bare bands' conductivity masses, averaged over each edge's carriers at 300 K", "program": "The DFT code and BoltzTraP2 26.3.1"}, "notes": ["A carrier's mass is the harmonic mean over directions.", "The distance to the next band is the least at one k-point, among the states within 0.1 eV of the edge.", "The remaining notes are on the crystal's structure and ground state.", "r²SCAN puts Cu's and Ag's filled d levels too high, so such a compound's gap is typically 0.6 to 1.1 eV too narrow, and can close."], "caution": "Some of these results are doubtful; see the notes after them.", "structure": {"cell": {"a": 4.302, "b": 14.518, "c": 11.358}, "sites": [["Ag", "8f", 0, 0.0036, 0.128], ["Ag", "8f", 0, 0.3897, 0.5222], ["Ba", "4c", 0, 0.2553, 0.25], ["S", "4c", 0, 0.5825, 0.25], ["S", "8f", 0, 0.1606, 0.5687]], "relaxed_in": "r²SCAN", "starting_structure": "a guess, made by putting other elements into another crystal's structure, and relaxing or resizing it with learned potentials"}, "values": {"electron_mass_mₑ": 0.28, "electron_masses_by_direction_mₑ": {"along a": 0.19, "along c": 0.23, "along b": 0.7}, "electron_density_of_states_mass_mₑ": 0.29, "effective_density_of_conduction_states_at_300_K_per_cm3": 3.8e+18, "conduction_bottom_at": "Γ", "distance_to_the_next_conduction_band_eV": 0.94, "hole_mass_mₑ": 0.43, "hole_masses_by_direction_mₑ": {"along a": 0.18, "along c": 1.1, "along b": 2.3}, "hole_density_of_states_mass_mₑ": 0.69, "effective_density_of_valence_states_at_300_K_per_cm3": 1.4e+19, "valence_top_at": "Γ", "distance_to_the_next_valence_band_eV": 0.2}, "ground_state": {"method": "r²SCAN", "program": "dft", "energy_above_hull_meV_per_atom": 33, "magnetic_order": "none"}, "notes_on_the_results": {"notes": ["The gap of these bands, 0.62 eV, is well under HSE06's with spin–orbit coupling, 1.09, so a light band's mass is probably too light."], "on_the_method": {"known_error": "These bands' gap is far from HSE06's, which our tests don't cover, and a light band's mass can then be off by a factor of two or more."}}, "run_times": {"this_property": ["r²SCAN single point with band energies, 6 runs (16 atoms, 80 k-points): from 14 s (bands at 59 k-points) to 24 s (bands at 320 k-points) on 16 vCPUs (AMD EPYC), summing to 2.0 min.", "BoltzTraP2, band interpolation and Boltzmann transport (16 atoms, 6 bands, 323 irreducible k-points): 17 s on 4 vCPUs (AMD EPYC).", "Together these used 33 vCPU-minutes."]}}